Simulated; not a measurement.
{"material": "P6₃/mmc MoTe₂(0001) on Pn-3m Cu₂O(111)", "family": "junctions of semiconductors and insulators", "design": {"substrate": "Cu2O", "film": "MoTe2", "fit": 1}, "method": "One abrupt interface between two stoichiometric slabs in vacuum, at 0 K, with the film strained to the substrate. Indices are on the axes of each space group's standard setting. Each crystal was relaxed beforehand in r²SCAN+rVV10 in VASP. The learned potential PET-MAD ranked its faces and endings, and with D3 chose the arrangement, and but for magnetic metals and some other magnets set the film's thinning and inner displacements and each slab's far face, which DFT holds as they are. r²SCAN+rVV10 in our DFT code (PAW, 480 eV, dipole correction) relaxed up to 6 Å on each side of the interface, and the same atoms of each slab alone, for up to three pairs of endings. The values are those of the pair with the highest work of separation less the cost of its two cuts, which is the potential's less what the bare slabs gain in DFT. Band edges are those of the unstrained bulk crystals in HSE06, plus any spin–orbit shift from r²SCAN in VASP, lined up by the atoms' potentials in each slab's middle, and followed to the interface along any field there.", "check_against_measurements": {"summary": "The valence offsets were compared with published measurements on 103 pairs, whatever face was measured, and the conduction offsets on 40, many of them derived from measured gaps. They were 0.91 and 0.93 eV off (root mean square). Half of the valence offsets were within 0.38 eV, but 19 missed by over 1 eV, and the worst by 3.9 eV. Sorted afterwards, those with a face that is said to be made neutral by a partly filled plane, or with a warning of a field, did no better than predicting no change, and those with a gap of over 6 eV were about 1.2 eV off. The work and the dipole are unchecked. About a fifth of the library was added after this comparison: most of its magnets, ordered alloys and semimetals, every crystal of over 24 atoms, and those with Pr, Nd or a noble gas.", "properties": {"valence offset": {"bar": "missed, with a mean error in a change of 0.92 eV, against a bar of 0.35 and 1.76 for predicting no change", "least_change_taken_as_resolved": "0.95 eV"}, "conduction offset": {"bar": "missed, with a mean error in a change of 0.70 eV, against a bar of 0.35 and 1.42 for predicting no change", "least_change_taken_as_resolved": "0.95 eV"}}}, "warnings": ["Nothing tests how far the two crystals would react in time, or whether this interface could be grown. Other faces, endings or oxygen contents can give very different values."], "caution": "Some of these results are doubtful; see the notes after them.", "substrate": {"formula": "Cu2O", "space_group": "Pn-3m", "lattice_lengths_A": [4.24, 4.24, 4.24], "face": "(111)", "cells_in_the_ending": 1, "outer_planes_before_relaxing": "O, Cu₄ at 0.6 Å, O at 1.2 Å, O at 2.4 Å", "on_the_relaxed_bare_face": "each element's outermost atom lies at a depth of 0.0 Å for O and 0.6 Å for Cu", "hse06_gap_eV": 1.95, "r2scan_rvv10_gap_without_spin_orbit_coupling_eV": 0.79, "spin_orbit_coupling_included": true, "bare_ionisation_energy_eV": 5.74, "bare_electron_affinity_eV": 3.78}, "film": {"formula": "MoTe2", "space_group": "P6_3/mmc", "lattice_lengths_A": [3.546, 3.546, 14.239], "face": "(0001)", "cells_in_the_ending": 1, "outer_planes_before_relaxing": "Te, Mo at 1.8 Å", "on_the_relaxed_bare_face": "each element's outermost atom lies at a depth of 0.0 Å for Te and 1.8 Å for Mo", "note": "The lattice lengths are the unstrained crystal's, and the bare levels the strained film's.", "hse06_gap_eV": 1.21, "r2scan_rvv10_gap_without_spin_orbit_coupling_eV": 0.9, "spin_orbit_coupling_included": true, "bare_ionisation_energy_eV": 5.04, "bare_electron_affinity_eV": 3.83}, "fit": "3 cells of MoTe₂(0001) on 1 of Cu₂O(111), with [01-10] along [10-1], in 31.1 Å² and 90 atoms; the film is strained by −2.4% and −2.4% in the plane and +2.0% along its normal", "values": {"valence_offset_eV": 0.04, "conduction_offset_eV": -0.71, "work_of_separation_J_per_m2": 0.66, "shortest_distance_across_A": 2.62, "interface_dipole_eV": -0.66, "alignment": "between types I and II, as the two valence edges are nearly level"}, "standard_errors": {}, "definitions": {"valence_offset_eV": "The film's valence edge less the substrate's.", "conduction_offset_eV": "The film's conduction edge less the substrate's.", "work_of_separation_J_per_m2": "The energy to part the interface into two relaxed slabs, with the film still strained.", "shortest_distance_across_A": "The shortest distance between an atom of the substrate and one of the film.", "interface_dipole_eV": "How far joining raises the film's levels against the substrate's, from where a common vacuum level puts them."}, "search": ["the learned potential PET-MAD, with D3's dispersion, relaxed 32 placings, and has a work of separation of 0.73 J/m² for this one", "Cu₂O ends, before relaxing and in one cell of its face, in O, Cu₄ at 0.6 Å, O at 1.2 Å, O at 2.4 Å", "MoTe₂ ends, before relaxing and in one cell of its face, in Te, Mo at 1.8 Å"], "other_endings": [], "bonding": "shortest distance across 2.62 Å (Te–Cu, the film's atom first); contacts within 1.17 times their covalent radii and 0.7 Å of both atoms' shortest: Te–Cu 6.4 per nm² at 2.62–3.10 Å", "structure": {"cell_A": [[5.996, 0.0, 0.0], [-2.998, 5.193, 0.0], [0.0, 0.0, 61.44]], "symbols": "O Cu Cu Cu Cu O O Cu Cu Cu Cu O O Cu Cu Cu Cu O O Cu Cu Cu Cu O O Cu Cu Cu Cu O O Cu Cu Cu Cu O O Cu Cu Cu Cu O O Cu Cu Cu Cu O O Cu Cu Cu Cu O Te Mo Te Te Mo Te Te Mo Te Te Mo Te Te Mo Te Te Mo Te Te Mo Te Te Mo Te Te Mo Te Te Mo Te Te Mo Te Te Mo Te", "substrate_atoms": 54, "positions_from_the_learned_potential_A": [[3.0, 1.24, 6.68], [0.07, 2.38, 7.57], [4.49, 0.47, 7.36], [1.52, 0.44, 7.34], [2.97, 2.92, 7.35], [3.0, 4.71, 7.84], [-0.02, 3.45, 9.13], [3.0, 4.97, 9.68], [1.47, 2.62, 9.8], [-1.5, 2.6, 9.8], [-0.01, 5.18, 9.71], [2.99, 1.71, 10.32], [0.0, 0.0, 11.51], [3.0, 1.73, 12.13], [-1.5, 4.33, 12.13], [1.5, 4.33, 12.13], [-0.0, 1.73, 12.13], [-0.0, 3.46, 12.74], [3.0, 1.73, 13.96], [-0.0, 3.46, 14.57], [4.5, 0.87, 14.57], [1.5, 0.87, 14.57], [3.0, 3.46, 14.57], [0.0, 0.0, 15.19], [0.0, 3.46, 16.41], [0.0, 0.0, 17.02], [1.5, 2.6, 17.02], [-1.5, 2.6, 17.02], [3.0, -0.0, 17.02], [3.0, 1.73, 17.63], [0.0, 0.0, 18.86], [3.0, 1.73, 19.47], [-1.5, 4.33, 19.47], [1.5, 4.33, 19.47], [0.0, 1.73, 19.47], [0.0, 3.46, 20.08], [3.0, 1.73, 21.31], [0.0, 3.46, 21.92], [4.5, 0.87, 21.92], [1.5, 0.87, 21.92], [3.0, 3.46, 21.92], [-0.0, 0.0, 22.48], [-0.01, 3.47, 23.74], [3.0, 5.17, 24.3], [1.5, 2.6, 24.4], [4.47, 2.6, 24.39], [2.98, 0.04, 24.36], [2.98, 1.74, 25.1], [2.99, 5.18, 26.12], [3.05, 1.24, 26.96], [-1.46, 4.31, 26.53], [1.45, 4.29, 26.52], [-0.04, 1.76, 26.53], [-0.01, 3.45, 27.14], [1.96, 2.02, 54.76], [2.95, 0.29, 52.94], [1.96, 2.02, 51.11], [2.95, 0.3, 47.59], [1.95, 2.03, 45.76], [2.95, 0.3, 43.94], [1.97, 2.06, 40.33], [2.97, 0.33, 38.5], [1.97, 2.06, 36.68], [2.98, 0.35, 33.17], [2.01, 2.09, 31.34], [2.99, 0.41, 29.48], [-1.04, 3.75, 54.76], [-0.05, 2.02, 52.94], [-1.04, 3.75, 51.11], [-0.05, 2.03, 47.59], [-1.05, 3.76, 45.76], [-0.05, 2.03, 43.94], [-1.03, 3.79, 40.33], [-0.03, 2.06, 38.5], [-1.03, 3.79, 36.68], [-0.03, 2.09, 33.12], [-1.02, 3.85, 31.31], [-0.01, 2.05, 29.57], [4.95, 0.29, 54.76], [2.95, 3.75, 52.94], [4.95, 0.29, 51.11], [2.95, 3.76, 47.59], [4.95, 0.3, 45.76], [2.95, 3.76, 43.94], [4.97, 0.33, 40.33], [2.97, 3.79, 38.5], [4.97, 0.33, 36.68], [2.99, 3.82, 33.15], [4.96, 0.33, 31.34], [2.97, 3.81, 29.49]], "relaxed_positions_A": [[3.0, 1.24, 6.68], [0.07, 2.38, 7.57], [4.49, 0.47, 7.36], [1.52, 0.44, 7.34], [2.97, 2.92, 7.35], [3.0, 4.71, 7.84], [-0.02, 3.45, 9.13], [3.0, 4.97, 9.68], [1.47, 2.62, 9.8], [-1.5, 2.6, 9.8], [-0.01, 5.18, 9.71], [2.99, 1.71, 10.32], [0.0, 0.0, 11.51], [3.0, 1.73, 12.13], [-1.5, 4.33, 12.13], [1.5, 4.33, 12.13], [0.0, 1.73, 12.13], [0.0, 3.46, 12.74], [3.0, 1.73, 13.96], [0.0, 3.46, 14.57], [4.5, 0.87, 14.57], [1.5, 0.87, 14.57], [3.0, 3.46, 14.57], [0.0, 0.0, 15.19], [0.0, 3.46, 16.41], [0.0, 0.0, 17.02], [1.5, 2.6, 17.02], [-1.5, 2.6, 17.02], [3.0, 0.0, 17.02], [3.0, 1.73, 17.63], [0.0, 0.0, 18.86], [3.0, 1.73, 19.47], [-1.5, 4.33, 19.47], [1.5, 4.33, 19.47], [0.0, 1.73, 19.47], [0.0, 3.46, 20.08], [3.0, 1.73, 21.31], [0.0, 3.46, 21.92], [4.5, 0.87, 21.92], [1.5, 0.87, 21.92], [3.0, 3.46, 21.92], [-0.0, 0.0, 22.48], [0.01, 3.46, 23.74], [3.02, 5.18, 24.3], [1.53, 2.57, 24.38], [4.5, 2.57, 24.38], [3.01, 0.03, 24.36], [3.01, 1.73, 25.13], [3.05, 5.13, 26.13], [3.04, 1.14, 26.97], [-1.41, 4.25, 26.54], [1.5, 4.26, 26.54], [0.04, 1.71, 26.55], [0.06, 3.41, 27.16], [1.92, 2.08, 54.78], [2.92, 0.35, 52.96], [1.92, 2.08, 51.14], [2.92, 0.35, 47.62], [1.92, 2.08, 45.79], [2.92, 0.35, 43.97], [1.94, 2.11, 40.36], [2.94, 0.38, 38.53], [1.94, 2.11, 36.71], [2.92, 0.39, 33.2], [1.97, 2.14, 31.37], [2.93, 0.44, 29.49], [-1.07, 3.81, 54.78], [-0.08, 2.08, 52.96], [-1.07, 3.81, 51.14], [-0.08, 2.08, 47.62], [-1.08, 3.81, 45.79], [-0.08, 2.08, 43.97], [-1.06, 3.85, 40.36], [-0.06, 2.11, 38.53], [-1.06, 3.85, 36.71], [-0.08, 2.12, 33.15], [-1.09, 3.9, 31.34], [-0.08, 2.09, 29.62], [4.92, 0.35, 54.78], [2.92, 3.81, 52.96], [4.92, 0.34, 51.14], [2.92, 3.81, 47.62], [4.92, 0.35, 45.79], [2.92, 3.81, 43.97], [4.94, 0.38, 40.36], [2.94, 3.84, 38.53], [4.94, 0.38, 36.71], [2.94, 3.85, 33.21], [4.9, 0.34, 31.37], [2.92, 3.85, 29.5]], "largest_force_eV_per_A": 0.023}, "notes_on_the_results": {"warnings": ["Alone, the slab of Cu₂O has rearranged, moving an atom of Cu by 1.2 Å. Its bare levels are that slab's, and the work is measured against it."]}, "run_times": ["structure search with the learned potential PET-MAD and D3 (90 atoms): 141 s on 16 vCPUs (AMD EPYC).", "r²SCAN+rVV10 potentials and edges of a bulk crystal in our DFT code, 2 runs (6 atoms): 4 to 6 s each on 16 vCPUs (AMD EPYC).", "HSE06 band edges of a bulk crystal in our DFT code, 2 runs (6 atoms): 9 to 31 s each on 16 vCPUs (AMD EPYC, Intel Xeon).", "r²SCAN+rVV10 relaxation of a slab in our DFT code, 3 runs (36 to 90 atoms): 21 to 409 s each on 16 vCPUs (AMD EPYC, Intel Xeon).", "r²SCAN+rVV10 single point of a slab in our DFT code, 3 runs (36 to 90 atoms): 32 to 154 s each on 16 vCPUs (AMD EPYC, Intel Xeon)."]}